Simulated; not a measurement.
{"series": "Adsorption of Hthd on TiN(111)", "what_changes": "how the surface is ended", "about": "These values are gathered from the members' own records, and the series may have further members that aren't given here. A pair of members is compared in the methods that have both. The methods disagree on it if two put it in opposite orders, each by more than any stated margin, and it's otherwise too close to tell if one is within that margin. Signs are counted likewise. A percentage is null where the mean size is within the margin. Agreement between methods doesn't show that they're right.", "quantities": [{"quantity": "adsorption energy, in eV", "methods_and_checks": ["Plane-wave PAW DFT, with one adsorbate in a periodic slab's cell. A learned potential proposed the poses, r²SCAN+rVV10 relaxed the best, and the other functionals took its lowest structure, which they relaxed again on metals and left as it was elsewhere, so another form may be lower in them. Each value is for the lowest structure found in which the adsorbate stays whole, counted from the clean slab and the free adsorbate, and is negative for binding. A member that reacted in every start, or in effect in its lowest structure, is missing. Reactions weren't searched for and no barrier was calculated, so a member with no remark on a lower product may be only metastable too. Members can also differ in their cell, as each one's coverage shows, and unlike surfaces in their slab's thickness and in how fully they're ended."], "members": [{"member": "TiN(111), with a full layer of NH in the places of the next N", "note": "0.7 per nm²; hydrogen-bonded; its class is unchecked against measurements", "r²SCAN+rVV10": -0.83, "rev-vdW-DF2": -0.71, "vdW-DF2": -0.73}, {"member": "TiN(111), with a full layer of O in the places of the next N", "note": "0.7 per nm²; O bonded to the surface's Ti at 1.95 Å, with 3 Ti–N bonds of the slab opened; its class is unchecked against measurements", "r²SCAN+rVV10": -1.37, "rev-vdW-DF2": -1.17, "vdW-DF2": -1.84}, {"member": "TiN(111), with a full layer of O in the places of the next N, and H on one O in three", "note": "0.6 per nm²; hydrogen-bonded; its class is unchecked against measurements", "r²SCAN+rVV10": -1.28, "rev-vdW-DF2": -1.12, "vdW-DF2": -1.1}], "agreement": {"margin": 0.05, "all methods": {"on_each_member's_sign": {"agree": 3, "disagree": 0}, "on_each_pair's_order": {"agree": 2, "disagree": 0, "too_close_to_tell": 1}}, "rev-vdW-DF2 against r²SCAN+rVV10": {"on_each_member's_sign": {"agree": 3, "disagree": 0}, "on_each_pair's_order": {"agree": 2, "disagree": 0, "too_close_to_tell": 1}, "mean_difference": 0.16, "mean_absolute_difference_as_percent_of_the_mean_size": 13.8, "mean_absolute_difference_in_changes_between_members_as_percent_of_their_mean_size": 14.8}, "vdW-DF2 against r²SCAN+rVV10": {"on_each_member's_sign": {"agree": 3, "disagree": 0}, "on_each_pair's_order": {"agree": 3, "disagree": 0}, "mean_difference": -0.0633, "mean_absolute_difference_as_percent_of_the_mean_size": 21.6, "mean_absolute_difference_in_changes_between_members_as_percent_of_their_mean_size": 120.4}}}]}